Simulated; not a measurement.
{"formula": "Lu5Y3O12", "space_group": "I2_12_12_1", "property": "elastic stiffness", "method": {"name": "r²SCAN, from the stresses under strains of about 1% with the atoms relaxed, at 0 K", "program": "dft", "known_error": "In our tests of r²SCAN on semiconductors and insulators without moments, the bulk modulus was typically 6% from the measured one (167 crystals), and the shear modulus 4%, mostly too high (57)."}, "notes": ["The constants are the independent ones, in Voigt's notation, with x along a and y in the plane of a and b.", "The first three moduli are a polycrystal's, as Hill's means of Reuss's and Voigt's bounds, and they give the sound speeds and the Debye temperature. The hydrostatic bulk modulus is a single crystal's, in the limit of zero pressure. The minimum conductivity is Cahill's estimate of what vibrations alone would carry in the same solid fully disordered, at high temperature, and isn't the crystal's.", "An elastically stable crystal can still have unstable vibrations.", "The remaining notes are on the crystal's structure and ground state.", "The gap in r²SCAN is typically 20 to 30% too narrow, by our tests."], "values": {"bulk_modulus_GPa": 158, "shear_modulus_GPa": 71.4, "young_modulus_GPa": 186, "poisson_ratio": 0.3, "elastically_stable": true, "elastic_constants_GPa": {"C11": 238, "C12": 118, "C13": 118, "C22": 239, "C23": 118, "C33": 238, "C44": 80.2, "C55": 80.8, "C66": 79.6}, "density_g_per_cm3": 7.76, "hydrostatic_bulk_modulus_GPa": 158, "bulk_modulus_bounds_GPa": [158, 158], "shear_modulus_bounds_GPa": [70.6, 72.1], "universal_anisotropy_index": 0.1, "bulk_over_shear_modulus": 2.22, "young_moduli_along_x_y_z_GPa": [159, 160, 160], "linear_compressibilities_along_x_y_z_per_TPa": [2.11, 2.09, 2.11], "longitudinal_sound_speed_km_per_s": 5.72, "transverse_sound_speed_km_per_s": 3.03, "mean_sound_speed_km_per_s": 3.39, "debye_temperature_K": 416, "minimum_lattice_thermal_conductivity_W_per_m_K": 1.1}, "structure": {"cell": {"a": 10.451, "b": 10.452, "c": 10.448}, "sites": [["Lu", "4a", 0.2169, 0, 0.25], ["Lu", "4a", 0.7183, 0, 0.25], ["Lu", "4b", 0.25, 0.7181, 0], ["Lu", "4c", 0, 0.25, 0.2828], ["Lu", "4c", 0, 0.25, 0.7809], ["Y", "4b", 0.25, 0.2187, 0], ["Y", "8d", -0.0003, 0.4983, 0.501], ["O", "8d", 0.0966, 0.141, 0.1317], ["O", "8d", 0.1002, 0.3556, 0.6301], ["O", "8d", 0.1302, 0.0993, 0.8552], ["O", "8d", 0.1306, 0.4003, 0.357], ["O", "8d", 0.1412, 0.3717, 0.8986], ["O", "8d", 0.1436, 0.1307, 0.4006]], "relaxed_in": "r²SCAN", "starting_structure": "a guess, made by putting other elements into another crystal's structure, and relaxing or resizing it with learned potentials"}, "ground_state": {"method": "r²SCAN", "program": "dft", "energy_above_hull_meV_per_atom": 2, "magnetic_order": "none"}, "run_times": {"this_property": ["r²SCAN relaxation in a fixed cell for the elastic constants, 7 runs (40 atoms, 32 k-points): from 23 s (1 step) to 81 s (5 steps) on 16 vCPUs (AMD EPYC), summing to 5.7 min."]}}